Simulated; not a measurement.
{"series": "Pairs of Y on a site of Zr with a defect on a site of Zr in polar Hf0.5Zr0.5O2 with its cations ordered, at the charge -2", "what_changes": "the partner", "about": "These values are gathered from the members' own records, and the series may have further members that aren't given here. A pair of members is compared in the methods that have both. The methods disagree on it if two put it in opposite orders, each by more than any stated margin, and it's otherwise too close to tell if one is within that margin. Signs are counted likewise. A percentage is null where the mean size is within the margin. Agreement between methods doesn't show that they're right.", "quantities": [{"quantity": "the relaxation volume with the Fermi level tied to the valence band's edge, in Å³", "methods_and_checks": ["Plane-wave PAW DFT, from supercells' stresses, with each method on its own lattice. Against measurements, and as a share of their mean size, HSE06 missed the volumes of 12 dopants in Si, Ge, GaAs and diamond by 20% on average, the pressure shifts of 16 levels in Si, Ge, GaAs and InP by 19%, and the traceless dipoles of 6 defects in Si and diamond by 26%, with every clear sign right. Most of those levels' shifts are largely the band's own. No other host was checked, and so no oxide or nitride."], "members": [{"member": "Al on a site of Zr", "note": "In the search this pair lay above its separated parts at every Fermi level, so it isn't bound, and would last only while they can't move.", "HSE06": 4.5, "DD-r²SCAN": 4.3, "r²SCAN": 4.2}, {"member": "La on a site of Zr", "note": "In the search this pair lay above its separated parts at every Fermi level, so it isn't bound, and would last only while they can't move.", "HSE06": 21.4, "DD-r²SCAN": 21.4, "r²SCAN": 21.3}, {"member": "Y on a site of Zr", "note": "In the search this pair lay above its separated parts at every Fermi level, so it isn't bound, and would last only while they can't move.", "HSE06": 14.0, "DD-r²SCAN": 14.1, "r²SCAN": 13.9}], "agreement": {"margin": 0.7, "all methods": {"on_each_member's_sign": {"agree": 3, "disagree": 0}, "on_each_pair's_order": {"agree": 3, "disagree": 0}}, "DD-r²SCAN against HSE06": {"on_each_member's_sign": {"agree": 3, "disagree": 0}, "on_each_pair's_order": {"agree": 3, "disagree": 0}, "mean_difference": -0.0333, "mean_absolute_difference_as_percent_of_the_mean_size": 0.8, "mean_absolute_difference_in_changes_between_members_as_percent_of_their_mean_size": 1.8}, "r²SCAN against HSE06": {"on_each_member's_sign": {"agree": 3, "disagree": 0}, "on_each_pair's_order": {"agree": 3, "disagree": 0}, "mean_difference": -0.167, "mean_absolute_difference_as_percent_of_the_mean_size": 1.3, "mean_absolute_difference_in_changes_between_members_as_percent_of_their_mean_size": 1.2}}}]}